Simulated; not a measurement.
{"formula": "CaNi3B2", "space_group": "P6_422", "property": "Bader charges", "method": {"name": "r²SCAN, with Bader's analysis of the density", "program": "our DFT code", "known_error": "In our tests on over 100 crystals, our DFT code's and VASP's mean charges of an element differed by 0.01 e in the median, and by about 0.3 e at most, in perchlorates, where our DFT code's match a calculation with all the electrons."}, "notes": ["Sites are numbered by element in the order of the structure's list, and are given only where an element's atoms differ by 0.05 e or more.", "A Bader charge is not an oxidation state: in a salt it's usually smaller, and in an alloy it also counts how the atoms share the space.", "Our own script averages the atoms' charges, and gives any maximum of the density on a bond between two like atoms of a non-metal or metalloid to those atoms.", "Electrons between the atoms, as in an electride, count as an atom's unless the density has a maximum there."], "values": {"mean_charges_e": {"Ca": 1.3, "Ni": -0.18, "B": -0.38}, "charges_of_unlike_sites_e": {"Ni1": -0.09, "Ni2": -0.23}, "mean_basin_volumes_Å3": {"Ca": 11.3, "Ni": 11.9, "B": 8.6}}, "structure": {"cell": {"a": 5.021, "c": 8.846}, "sites": [["Ca", "3a", 0, 0, 0], ["Ni", "3d", 0.5, 0, 0.5], ["Ni", "6f", 0.5, 0, 0.1996], ["B", "6i", 0.3729, 0.7458, 0]], "relaxed_in": "r²SCAN", "starting_structure": "a guess, made by putting other elements into another crystal's structure, and relaxing or resizing it with learned potentials"}, "ground_state": {"method": "r²SCAN", "program": "our DFT code", "energy_above_hull_meV_per_atom": 21, "magnetic_order": "none"}, "run_times": {"this_property": ["Our DFT code, r²SCAN single point with Bader charges (18 atoms, 600 k-points): 57 s on 4 vCPUs (AMD EPYC)."]}}